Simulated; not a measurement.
{"series": "Diffusion of C along the (10-13)[1-210] symmetric tilt boundary of metals", "what_changes": "the host", "about": "These values are gathered from the members' own records, and the series may have further members that aren't given here. A pair of members is compared in the methods that have both. The methods disagree on it if two put it in opposite orders, each by more than any stated margin, and it's otherwise too close to tell if one is within that margin. Signs are counted likewise. A percentage is null where the mean size is within the margin. Agreement between methods doesn't show that they're right.", "quantities": [{"quantity": "activation energy in the easiest direction, in eV", "methods_and_checks": [{"for": ["Co (hcp)"], "about": "Each activation energy counts from the lowest state in its own cell, so a boundary that binds the mover can have a higher one than the crystal and still carry more. H, B, C, N and O were made to travel only as interstitials. This sort missed its lab check, of activation energies in metals. Differences between guests in one metal were off by 0.41 eV, or 148% of their measured size. Differences between metals' self-diffusion were off by 0.50 eV, or 54% of their measured size. Most guests' measurements are of the triple product, which includes segregation, and were compared with the route's top over the guest in the perfect crystal. The median of three of our higher-energy boundaries stood for a polycrystal. Each was taken in its easiest direction, though a real polycrystal needs the harder ones too."}, {"for": ["Ru (hcp)"], "about": "r²SCAN forms and saddles in the DFT code, from a learned potential's search, with the other methods as single points on those structures, scaled to their own lattices. They're at 0 K, with one defect in a small periodic cell. Each activation energy counts from the lowest state in its own cell, so a boundary that binds the mover can have a higher one than the crystal and still carry more. H, B, C, N and O were made to travel only as interstitials. This sort missed its lab check, of activation energies in metals. Differences between guests in one metal were off by 0.41 eV, or 148% of their measured size. Differences between metals' self-diffusion were off by 0.50 eV, or 54% of their measured size. Most guests' measurements are of the triple product, which includes segregation, and were compared with the route's top over the guest in the perfect crystal. The median of three of our higher-energy boundaries stood for a polycrystal. Each was taken in its easiest direction, though a real polycrystal needs the harder ones too."}], "members": [{"member": "Co (hcp)"}, {"member": "Ru (hcp)", "r²SCAN": 1.6, "PBEsol": 1.82, "RPBE": 1.51}]}, {"quantity": "segregation energy of the lowest state, in eV (negative where it's bound)", "methods_and_checks": [{"for": ["Co (hcp)"], "about": "Each activation energy counts from the lowest state in its own cell, so a boundary that binds the mover can have a higher one than the crystal and still carry more. H, B, C, N and O were made to travel only as interstitials. This sort missed its lab check, of activation energies in metals. Differences between guests in one metal were off by 0.41 eV, or 148% of their measured size. Differences between metals' self-diffusion were off by 0.50 eV, or 54% of their measured size. Most guests' measurements are of the triple product, which includes segregation, and were compared with the route's top over the guest in the perfect crystal. The median of three of our higher-energy boundaries stood for a polycrystal. Each was taken in its easiest direction, though a real polycrystal needs the harder ones too."}, {"for": ["Ru (hcp)"], "about": "r²SCAN forms and saddles in the DFT code, from a learned potential's search, with the other methods as single points on those structures, scaled to their own lattices. They're at 0 K, with one defect in a small periodic cell. Each activation energy counts from the lowest state in its own cell, so a boundary that binds the mover can have a higher one than the crystal and still carry more. H, B, C, N and O were made to travel only as interstitials. This sort missed its lab check, of activation energies in metals. Differences between guests in one metal were off by 0.41 eV, or 148% of their measured size. Differences between metals' self-diffusion were off by 0.50 eV, or 54% of their measured size. Most guests' measurements are of the triple product, which includes segregation, and were compared with the route's top over the guest in the perfect crystal. The median of three of our higher-energy boundaries stood for a polycrystal. Each was taken in its easiest direction, though a real polycrystal needs the harder ones too."}], "members": [{"member": "Co (hcp)"}, {"member": "Ru (hcp)", "r²SCAN": -1.33, "PBEsol": -1.43, "RPBE": -1.19}]}, {"quantity": "activation energy in the easiest direction less the perfect crystal's, in eV", "methods_and_checks": [{"for": ["Co (hcp)"], "about": "Each activation energy counts from the lowest state in its own cell, so a boundary that binds the mover can have a higher one than the crystal and still carry more. H, B, C, N and O were made to travel only as interstitials. This sort missed its lab check, of activation energies in metals. Differences between guests in one metal were off by 0.41 eV, or 148% of their measured size. Differences between metals' self-diffusion were off by 0.50 eV, or 54% of their measured size. Most guests' measurements are of the triple product, which includes segregation, and were compared with the route's top over the guest in the perfect crystal. The median of three of our higher-energy boundaries stood for a polycrystal. Each was taken in its easiest direction, though a real polycrystal needs the harder ones too."}, {"for": ["Ru (hcp)"], "about": "r²SCAN forms and saddles in the DFT code, from a learned potential's search, with the other methods as single points on those structures, scaled to their own lattices. They're at 0 K, with one defect in a small periodic cell. Each activation energy counts from the lowest state in its own cell, so a boundary that binds the mover can have a higher one than the crystal and still carry more. H, B, C, N and O were made to travel only as interstitials. This sort missed its lab check, of activation energies in metals. Differences between guests in one metal were off by 0.41 eV, or 148% of their measured size. Differences between metals' self-diffusion were off by 0.50 eV, or 54% of their measured size. Most guests' measurements are of the triple product, which includes segregation, and were compared with the route's top over the guest in the perfect crystal. The median of three of our higher-energy boundaries stood for a polycrystal. Each was taken in its easiest direction, though a real polycrystal needs the harder ones too."}], "members": [{"member": "Co (hcp)"}, {"member": "Ru (hcp)", "r²SCAN": 0.15, "PBEsol": 0.24, "RPBE": 0.12}]}, {"quantity": "activation energy of that mover's dilute flux in the easiest direction less the perfect crystal's, in eV (with the segregation energy counted)", "methods_and_checks": [{"for": ["Co (hcp)"], "about": "Each activation energy counts from the lowest state in its own cell, so a boundary that binds the mover can have a higher one than the crystal and still carry more. H, B, C, N and O were made to travel only as interstitials. This sort missed its lab check, of activation energies in metals. Differences between guests in one metal were off by 0.41 eV, or 148% of their measured size. Differences between metals' self-diffusion were off by 0.50 eV, or 54% of their measured size. Most guests' measurements are of the triple product, which includes segregation, and were compared with the route's top over the guest in the perfect crystal. The median of three of our higher-energy boundaries stood for a polycrystal. Each was taken in its easiest direction, though a real polycrystal needs the harder ones too."}, {"for": ["Ru (hcp)"], "about": "r²SCAN forms and saddles in the DFT code, from a learned potential's search, with the other methods as single points on those structures, scaled to their own lattices. They're at 0 K, with one defect in a small periodic cell. Each activation energy counts from the lowest state in its own cell, so a boundary that binds the mover can have a higher one than the crystal and still carry more. H, B, C, N and O were made to travel only as interstitials. This sort missed its lab check, of activation energies in metals. Differences between guests in one metal were off by 0.41 eV, or 148% of their measured size. Differences between metals' self-diffusion were off by 0.50 eV, or 54% of their measured size. Most guests' measurements are of the triple product, which includes segregation, and were compared with the route's top over the guest in the perfect crystal. The median of three of our higher-energy boundaries stood for a polycrystal. Each was taken in its easiest direction, though a real polycrystal needs the harder ones too."}], "members": [{"member": "Co (hcp)"}, {"member": "Ru (hcp)", "r²SCAN": -1.19, "PBEsol": -1.19, "RPBE": -1.08}]}]}